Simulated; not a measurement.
{"title": "Diffusion of O through fcc Co, as an interstitial", "series": ["Light impurities in fcc Co, between the sites", "O in elemental metals, between the sites"], "method": "Plane-wave PAW DFT in VASP 6.6.1, in a neutral periodic cell of the ideal crystal, of fixed size, with no spin–orbit coupling. The crystal is treated as wholly ferromagnetic, even above its Curie point, and RPBE leads since r²SCAN overstates such metals' magnetism. No other magnetic order was tried. The learned potentials PET-MAD-S 1.6 and PET-OMAD-S 1.0 proposed structures and shaped the optimiser's steps, and give none of the values. RPBE relaxed them with quicker settings: a coarse 2×2×2 k-mesh, a smearing of 0.2 eV, a cutoff of 400 eV, and softer PAW datasets, some with fewer semicore shells. Those also gave the guest's force constants, by central differences with the host held still. Its final energies are single points at 500 eV, with the recommended or harder datasets, on a 6×6×6 mesh in the coarse mesh's density (Harris's energy), extrapolated from a smearing of 0.1 eV to none. For those each structure was given any symmetry that it had within 0.1 Å, and stretched to those datasets' lattice, which was relaxed at 800 eV. r²SCAN and PBEsol gave single points at those structures on the coarse mesh, stretched to each one's own lattice, and take RPBE's correction for the mesh and its force constants. Each relaxed its own gases and elements.", "search": "Between them the potentials found 7 forms and tried 53 paths. RPBE's runs on those that could matter numbered 3 for single points, 1 for relaxations and 1 for searches for saddles. Each new saddle that converged was followed down to its ends. Twenty random cases were searched again, harder and from another seed but with the same potentials. They gave no path that was over 0.02 eV (1%) lower. The guest may push out a host atom that stays near, but the crystal has no other defect. In a real film, grain boundaries are often much faster than the lattice.", "definitions": "A migration barrier is the highest saddle of the lowest path found on which the guest can travel without end in those directions, over its lowest form. Directions are on the conventional cell's three axes. The diffusivity is a lone interstitial's, from harmonic transition-state theory for each hop found, summed over the crystal's network of them. It counts only the guest's own vibrations, and leaves out the host's, tunnelling, recrossing, expansion, melting and changes of phase. The theory fails where a barrier is under a few kT, and an error of 0.1 eV is 0.75 decades at 400 °C. The activation energy and D₀ are those of the tangent to ln D against 1/kT. The permeability is the interstitials' steady flux times a film's thickness, with 1 bar of each named gas on one side and no guest on the other. It assumes a dilute solution, surfaces in equilibrium with the gases, and that no compound of the guest forms, so under a reactive gas it's only a coefficient, to be scaled down to the guest's real activity. A relaxation volume is the defect's swelling of the crystal at a fixed shape: the rise in the cell's pressure times its volume, over the bulk modulus for an even scaling of the perfect crystal. A free crystal's can differ much where the crystal is anisotropic or its atoms shift under pressure, and a small one even in sign. The strain energy is roughly what the even swelling would release, and hasn't been taken off.", "known_errors": "The main method was set against measurements of B, C, N or O in metals, few of which are the metals of chips: 17 activation energies were off by 11% on average (0.16 eV, at worst 0.59, and 8 too high), and their changes between hosts by 43%, with the right sign in 26 of the 27 large ones; 14 diffusivities were off by 1.3 decades on average (at worst 2.8, and 2 too high). That missed our marks for the diffusivities. Any other quantity here is unchecked. In tests, a still finer mesh moved barriers by up to 0.04 eV (3%) in eight cases, harder datasets at 600 eV by up to 0.01 eV (1%) in six, and a self-consistent density by as much in five. The fine mesh's own correction can be 0.2 eV (about 10%), so the path that the coarse one chose may not be quite the lowest. The cell's size wasn't tested. Relaxation volumes come from the coarse mesh, and were up to 12% off for five interstitials, and probably about 20% for copper's vacancy, though one doubtful test gave 50%. A hop that seemed to lie well under the highest had only one single point, which can miss its top.", "host": {"name": "fcc Co", "structure": "face-centred cubic", "space_group": "Fm-3m (225)", "RPBE lattice constants, Å": [3.554, 3.554, 3.554], "RPBE bulk modulus, under a uniform stretch with no relaxation, GPa": 189, "supercell": "108 sites, about 10 Å or more from their images", "moment, μB per atom": {"RPBE": 1.71, "r²SCAN": 1.88, "PBEsol": 1.6}}, "traps": "In RPBE, a vacancy binds this guest by 0.99 eV. Such traps lower the effective diffusivity, but not the steady permeation by interstitials.", "values": {"migration barrier in all three dimensions, eV": {"static": {"RPBE": 0.9, "r²SCAN": 1.27, "PBEsol": 1.14}, "with zero-point energies": {"RPBE": 0.9, "r²SCAN": 1.26, "PBEsol": 1.13}}, "agreement": "RPBE, r²SCAN and PBEsol put the lowest static barrier from 0.90 to 1.27 eV, a spread of 41% of RPBE's value. Only RPBE is at its own minimum and saddle, which may explain part of that.", "diffusivity": {"log₁₀ D, with D in m²/s": {"100 °C": {"RPBE": -18.6, "r²SCAN": -23.6, "PBEsol": -21.8}, "400 °C": {"RPBE": -13.2, "r²SCAN": -15.9, "PBEsol": -14.9}, "800 °C": {"RPBE": -10.7, "r²SCAN": -12.4, "PBEsol": -11.8}}, "activation energy at 400 °C, eV": {"RPBE": 0.91, "r²SCAN": 1.27, "PBEsol": 1.14}, "log₁₀ D₀ at 400 °C, with D₀ in m²/s": {"RPBE": -6.4, "r²SCAN": -6.4, "PBEsol": -6.4}}, "log₁₀ of the permeability, in atoms m⁻¹ s⁻¹": {"under O₂": {"100 °C": {"RPBE": 3.3, "r²SCAN": 4.5, "PBEsol": 8.0}, "400 °C": {"RPBE": 9.9, "r²SCAN": 10.5, "PBEsol": 12.4}, "800 °C": {"RPBE": 12.9, "r²SCAN": 13.4, "PBEsol": 14.6}}, "under H₂O and H₂": {"100 °C": {"RPBE": -23.4, "r²SCAN": -23.8, "PBEsol": -22.4}, "400 °C": {"RPBE": -3.8, "r²SCAN": -4.0, "PBEsol": -3.2}, "800 °C": {"RPBE": 5.4, "r²SCAN": 5.3, "PBEsol": 5.8}}}}, "the lowest form, in RPBE": {"form": "The guest lies 1.78 Å from the nearest site, which is one of Co.", "guest's nearest atoms' distances, Å": {"Co": [1.94, 1.94, 1.94, 1.94, 1.94, 1.94]}, "guest's Bader charge, e": -1.11, "guest's Bader volume, Å³": 7.7, "guest's moment, μB": 0.17, "change in the cell's moment, μB": -0.3, "quanta of the guest's vibrations, meV": [51, 51, 51], "relaxation volume, Å³": 9.3, "strain energy of the fixed cell, eV": 0.04, "atoms around the guest (x y z from it, Å)": "Co 0.00 0.00 -1.94; Co 0.00 0.00 1.94; Co -1.94 0.00 0.00; Co 1.94 0.00 0.00; Co 0.00 -1.94 0.00; Co 0.00 1.94 0.00; Co -1.81 -1.81 -1.81; Co -1.81 1.81 -1.81; Co 1.81 -1.81 -1.81; Co 1.81 1.81 -1.81; Co -1.81 -1.81 1.81; Co -1.81 1.81 1.81; Co 1.81 -1.81 1.81; Co 1.81 1.81 1.81"}, "the highest saddle for travel in all three dimensions, in RPBE": {"on a hop in which": "the guest moves 1.54 Å", "form": "The guest lies 1.45 Å from the nearest site, which is one of Co.", "guest's nearest atoms' distances, Å": {"Co": [1.81, 1.81, 1.81, 2.04]}, "guest's Bader charge, e": -1.0, "guest's Bader volume, Å³": 8.1, "guest's moment, μB": 0.19, "change in the cell's moment, μB": -0.2, "quanta of the guest's vibrations across the path, meV": [72, 72], "relaxation volume, Å³": 11.6, "strain energy of the fixed cell, eV": 0.07, "atoms around the guest (x y z from it, Å)": "Co 0.72 0.72 1.50; Co 0.72 -1.50 -0.72; Co -1.50 0.72 -0.72; Co -1.18 -1.18 1.18; Co 0.59 0.59 -2.40; Co 2.40 0.59 -0.59; Co 0.59 2.40 -0.59; Co -1.22 -1.22 -2.42; Co 2.42 -1.22 1.22; Co -1.22 2.42 1.22; Co 0.62 -1.21 2.99; Co -1.21 0.62 2.99; Co -2.99 0.62 1.21; Co 0.62 -2.99 1.21; Co -2.99 -1.21 -0.62; Co -1.21 -2.99 -0.62"}, "path": {"about": "These hops can be repeated without end, with any steps between forms that differ by under 0.35 Å, which are taken to have no barrier and aren't listed. Energies here are RPBE's with the quicker settings, which can be 0.1 eV or more off, over form A, which is the lowest. A form with no energy wasn't fully relaxed in DFT, and its shape may be a learned potential's.", "forms": {"A": {"energy, eV": 0.0, "form": "The guest lies 1.78 Å from the nearest site, which is one of Co.", "guest's nearest atoms' distances, Å": {"Co": [1.94, 1.94, 1.94, 1.94, 1.94, 1.94]}}, "B": {"energy, eV": null, "form": "The guest lies 1.54 Å from the nearest site, which is one of Co.", "guest's nearest atoms' distances, Å": {"Co": [1.78, 1.78, 1.78, 1.78]}}}, "hops": [{"from": "A", "to": "B", "in which": "the guest moves 1.54 Å", "top, eV": 0.9}, {"from": "B", "to": "A", "in which": "the guest moves 1.54 Å", "top, eV": 0.9}]}, "run_times": ["a perfect crystal, relaxed in r²SCAN in VASP, 2 runs (1 to 2 atoms): 142 to 189 s each on 32 vCPUs (AMD EPYC, Intel Xeon).", "a perfect crystal, relaxed in PBEsol in VASP, 2 runs (1 to 2 atoms): 55 to 140 s each on 32 vCPUs (AMD EPYC).", "a perfect crystal, relaxed in RPBE in VASP, 3 runs (1 to 2 atoms): 42 to 172 s each on 32 vCPUs (AMD EPYC).", "a reference gas, relaxed in r²SCAN in VASP, with its vibrations, 3 runs (2 to 3 atoms): 197 to 478 s each on 16 vCPUs (AMD EPYC).", "a reference gas, relaxed in PBEsol in VASP, with its vibrations, 3 runs (2 to 3 atoms): 195 to 297 s each on 16 vCPUs (AMD EPYC, Intel Xeon).", "a reference gas, relaxed in RPBE in VASP, with its vibrations, 3 runs (2 to 3 atoms): 90 to 297 s each on 16 vCPUs (AMD EPYC, Intel Xeon).", "single points in RPBE in VASP, with Bader charges by critic2, and RPBE's levels on the fine mesh, 3 runs (108 to 109 atoms): 2,041 to 5,252 s each on 32 vCPUs (AMD EPYC).", "a r²SCAN single point in VASP, on the coarse mesh, 3 runs (108 to 109 atoms): 3,872 to 9,179 s each on 16 vCPUs (AMD EPYC, Intel Xeon).", "a PBEsol single point in VASP, on the coarse mesh, 3 runs (108 to 109 atoms): 1,952 to 3,117 s each on 16 vCPUs (AMD EPYC).", "a search for forms and paths with the learned potential PET-MAD-S 1.6, which only proposes structures (109 atoms): 1,091 s on 8 vCPUs (AMD EPYC).", "a search for forms and paths with the learned potential PET-OMAD-S 1.0, which only proposes structures (109 atoms): 1,049 s on 8 vCPUs (AMD EPYC).", "the choice of the next runs, with any further paths from the learned potential PET-MAD-S 1.6, 3 runs: 3 s each on 4 vCPUs (AMD EPYC).", "a RPBE single point in VASP, to screen a proposed structure, 3 runs (109 atoms): 1,042 to 1,275 s each on 16 vCPUs (AMD EPYC).", "a RPBE relaxation in VASP, with the guest's force constants (109 atoms): 2,869 s on 32 vCPUs (AMD EPYC).", "a RPBE search for a saddle in VASP, with the guest's force constants and a descent to its ends (109 atoms): 11,682 s on 32 vCPUs (AMD EPYC)."]}